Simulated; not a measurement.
{"material": "I4/mmm HfH₂(101) on C2/m In₂Ge₂O₇(111)", "family": "metals on semiconductors and insulators", "design": {"substrate": "In2Ge2O7", "film": "HfH2", "fit": 1}, "method": "One abrupt interface between two stoichiometric slabs in vacuum, at 0 K, with the film strained to the substrate. Indices are on the axes of each space group's standard setting. Each crystal was relaxed beforehand in r²SCAN+rVV10 in VASP. The learned potential PET-MAD ranked its faces and endings, and with D3 chose the arrangement, and but for magnetic metals and some other magnets set the film's thinning and inner displacements and each slab's far face, which DFT holds as they are. r²SCAN+rVV10 in our DFT code (PAW, 480 eV, dipole correction) relaxed up to 6 Å on each side of the interface, and the same atoms of each slab alone, for up to three pairs of endings. The values are those of the pair with the highest work of separation less the cost of its two cuts, which is the potential's less what the bare slabs gain in DFT. Band edges are those of the unstrained bulk crystals in HSE06, plus any spin–orbit shift from r²SCAN in VASP, lined up by the atoms' potentials in each slab's middle, and followed to the interface along any field there.", "check_against_measurements": {"summary": "The barriers were compared with published measurements on 249 pairs, whatever face was measured and with a pair's two barriers related by its measured gap, and were 0.45 eV off for electrons and 0.53 for holes (root mean square), with the largest misses on wide gaps. Their differences between two substrates under one metal beat predicting none, though for electrons only narrowly without the gaps of over 5 eV, but those between two metals on one substrate didn't: they were 0.44 eV off against 0.38, though 70% of those measured at 0.2 eV or more had the right sign. The works were compared with those of 62 pairs, mostly from liquid drops on ceramics or glass and then raised by 28% (the median by which the solid metals' calculated surface energies exceed their liquids' measured surface tensions), and were 0.76 J/m² too high on average, most of all on nitrides, SiC and diamond, and their differences were worse than predicting none (1.04 against 0.54 J/m²). The dipole is unchecked. Where two metals' barriers were calculated to differ by 0.65 eV or more, the measured difference was typically a third of that, so a ranking of metals is the calculation's, and may not hold in real contacts. The 25 electron barriers that were calculated at 0.6 eV or less, with 1.5 eV or more for holes, were 0.5 eV too low on average. About a fifth of the library was added after this comparison: most of its magnets, ordered alloys and semimetals, every crystal of over 24 atoms, and those with Pr, Nd or a noble gas. Eleven electron barriers with those metals, seven of them Cr's, were then 0.77 eV off, or 0.43 without Cr on BN, which was 2.2 eV too low. Three more were stopped unfinished.", "properties": {"electron barrier": {"bar": "missed, with an error in a change of substrate of 0.63 eV, against a bar of 0.40 and 1.31 for predicting no change", "least_change_taken_as_resolved": "0.65 eV"}, "hole barrier": {"bar": "missed, with an error in a change of substrate of 0.80 eV, against a bar of 0.40 and 1.71 for predicting no change", "least_change_taken_as_resolved": "0.8 eV"}}, "failed": {"a barrier's change between two metals on one substrate": "an error of 0.44 eV, against a bar of 0.40 and 0.38 for predicting no change", "work of separation": "an error in a change of 1.04 J/m², against a bar of 0.45 and 0.54 for predicting no change"}}, "known_limit": "Against measurements of liquid metals on crystals with a gap, this method's works of separation did worse than predicting no change. They are those of ideal, clean faces, and can be many times the measured ones, above all on diamond, SiC and nitrides.", "warnings": ["Nothing tests how far the two crystals would react in time, or whether this interface could be grown. Other faces, endings or oxygen contents can give very different values."], "caution": "Some of these results are doubtful; see the notes after them.", "substrate": {"formula": "In2Ge2O7", "space_group": "C2/m", "lattice_lengths_A": [6.693, 8.808, 4.938], "face": "(111)", "cells_in_the_ending": 1, "outer_planes_before_relaxing": "O, InGeO at 0.6 Å, O at 0.8 Å, O at 1.2 Å", "on_the_relaxed_bare_face": "each element's outermost atom lies at a depth of 0.0 Å for O, 0.7 Å for In and 0.8 Å for Ge", "hse06_gap_eV": 3.88, "r2scan_rvv10_gap_without_spin_orbit_coupling_eV": 2.72, "spin_orbit_coupling_included": true, "bare_ionisation_energy_eV": 8.43, "bare_electron_affinity_eV": 4.56}, "film": {"formula": "HfH2", "space_group": "I4/mmm", "lattice_lengths_A": [3.45, 3.45, 4.309], "face": "(101)", "cells_in_the_ending": 1, "outer_planes_before_relaxing": "H, Hf at 0.7 Å, H at 1.3 Å, H at 2.7 Å", "on_the_relaxed_bare_face": "each element's outermost atom lies at a depth of 0.0 Å for H and 0.9 Å for Hf", "note": "The lattice lengths are the unstrained crystal's, and the bare levels the strained film's.", "bare_work_function_eV": 3.72}, "fit": "9 cells of HfH₂(101) on 2 of In₂Ge₂O₇(111), with [10-1] along [1-10], in 86.6 Å² and 240 atoms; the film is strained by +4.1% and −2.9% in the plane and −0.6% along its normal", "values": {"electron_barrier_eV": 0.06, "hole_barrier_eV": 3.81, "work_of_separation_J_per_m2": 2.56, "shortest_distance_across_A": 1.89, "interface_dipole_eV": -0.9}, "standard_errors": {"electron_barrier_eV": 0.2, "hole_barrier_eV": 0.2, "interface_dipole_eV": 0.2}, "definitions": {"electron_barrier_eV": "The substrate's conduction edge less the Fermi level.", "hole_barrier_eV": "The Fermi level less the substrate's valence edge.", "work_of_separation_J_per_m2": "The energy to part the interface into two relaxed slabs, with the film still strained.", "shortest_distance_across_A": "The shortest distance between an atom of the substrate and one of the film.", "interface_dipole_eV": "How far joining raises the film's levels against the substrate's, from where a common vacuum level puts them.", "standard_errors": "Rough allowances for tied endings, a field in a slab, charge in r²SCAN's bands or a semimetal's gap on the k-mesh. They aren't statistical, and leave out the method's own error."}, "search": ["the learned potential PET-MAD, with D3's dispersion, relaxed 32 placings, and has a work of separation of 2.55 J/m² for this one", "In₂Ge₂O₇ ends, before relaxing and in one cell of its face, in O, InGeO at 0.6 Å, O at 0.8 Å, O at 1.2 Å", "HfH₂ ends, before relaxing and in one cell of its face, in H, Hf at 0.7 Å, H at 1.3 Å, H at 2.7 Å"], "other_endings": [], "bonding": "shortest distance across 1.89 Å (Hf–O, the film's atom first); contacts within 1.17 times their covalent radii and 0.7 Å of both atoms' shortest: Hf–O 10.4 per nm² at 1.89–2.75 Å, Hf–Ge 2.3 per nm² at 2.71–2.82 Å, Hf–In 2.3 per nm² at 2.90–3.32 Å", "structure": {"cell_A": [[5.531, 0.0, 0.0], [-1.69, 15.662, 0.0], [0.0, 0.0, 43.2]], "symbols": "O O In Ge O O O Ge In O O O O In Ge O O O Ge In O O O O In Ge O O O Ge In O O O O In Ge O O O Ge In O O O O In Ge O O O Ge In O O O O In Ge O O O Ge In O O O O In Ge O O O Ge In O O O O In Ge O O O Ge In O O O O In Ge O O O Ge In O O O O In Ge O O O Ge In O O O O In Ge O O O Ge In O O O O In Ge O O O Ge In O O H Hf H H Hf H H Hf H H Hf H H Hf H H Hf H H Hf H H Hf H H Hf H H Hf H H Hf H H Hf H H Hf H H Hf H H Hf H H Hf H H Hf H H Hf H H Hf H H Hf H H Hf H H Hf H H Hf H H Hf H H Hf H H Hf H H Hf H H Hf H H Hf H H Hf H H Hf H H Hf H H Hf H H Hf H H Hf H H Hf H", "substrate_atoms": 132, "positions_from_the_learned_potential_A": [[1.36, 6.52, 6.89], [2.35, 2.32, 7.28], [1.24, 0.61, 7.57], [0.29, 5.27, 7.69], [4.8, 6.56, 8.29], [4.73, 3.97, 7.3], [4.82, 1.12, 7.8], [3.87, 2.56, 8.1], [2.84, 6.53, 8.61], [1.56, 4.8, 8.79], [2.49, 0.27, 9.25], [3.68, 2.89, 9.85], [3.18, 5.8, 10.64], [1.96, 3.97, 10.66], [1.94, 0.56, 10.87], [0.98, 2.02, 10.89], [0.1, 7.08, 11.31], [0.1, 4.36, 11.66], [4.57, 5.77, 11.71], [4.67, 2.41, 11.88], [3.3, 0.67, 11.95], [3.12, 3.84, 12.44], [4.15, 6.25, 13.34], [4.82, 1.59, 13.83], [2.6, 7.67, 13.9], [2.62, 4.27, 14.06], [1.6, 5.7, 14.14], [1.61, 2.94, 14.53], [1.62, 0.19, 14.92], [0.6, 1.62, 15.0], [-0.22, 6.05, 15.17], [3.93, 4.3, 15.23], [3.76, 7.47, 15.72], [0.1, 2.05, 16.62], [-0.07, 5.22, 17.12], [4.08, 3.47, 17.18], [4.1, 0.07, 17.35], [3.08, 1.5, 17.42], [2.25, 6.58, 17.82], [2.26, 3.83, 18.21], [1.24, 5.26, 18.28], [1.26, 1.85, 18.45], [5.42, 0.1, 18.51], [-0.29, 3.27, 19.01], [0.73, 5.69, 19.91], [1.35, 1.05, 20.43], [4.73, 7.11, 20.43], [4.69, 3.73, 20.6], [3.72, 5.19, 20.6], [3.52, 2.6, 21.22], [2.87, 7.51, 21.38], [2.72, 1.1, 21.52], [1.93, 5.52, 21.64], [0.46, 3.82, 21.77], [0.25, 6.76, 22.38], [2.12, 1.22, 23.2], [2.22, 4.58, 23.48], [0.54, 3.23, 23.75], [-0.35, 7.56, 23.78], [5.1, 1.39, 23.56], [3.54, 6.81, 24.05], [4.64, 4.41, 25.08], [3.03, 5.25, 24.88], [3.42, 0.99, 24.87], [0.42, 7.36, 25.4], [1.66, 2.79, 25.42], [0.51, 14.36, 6.89], [1.5, 10.15, 7.28], [0.39, 8.44, 7.57], [-0.56, 13.1, 7.69], [3.96, 14.4, 8.29], [3.88, 11.8, 7.3], [3.97, 8.95, 7.8], [3.03, 10.39, 8.1], [1.99, 14.36, 8.61], [0.71, 12.63, 8.79], [1.65, 8.1, 9.25], [2.83, 10.72, 9.85], [2.34, 13.64, 10.64], [1.11, 11.8, 10.66], [1.09, 8.39, 10.87], [0.14, 9.85, 10.89], [-0.75, 14.91, 11.31], [-0.74, 12.2, 11.66], [3.73, 13.6, 11.71], [3.83, 10.24, 11.88], [2.45, 8.5, 11.95], [2.28, 11.67, 12.44], [3.3, 14.08, 13.34], [3.97, 9.42, 13.83], [1.75, 15.5, 13.9], [1.78, 12.1, 14.06], [0.76, 13.53, 14.14], [0.77, 10.78, 14.53], [0.77, 8.02, 14.92], [-0.24, 9.45, 15.0], [-1.07, 13.88, 15.17], [3.09, 12.13, 15.23], [2.92, 15.3, 15.72], [-0.75, 9.88, 16.62], [-0.92, 13.05, 17.12], [3.23, 11.31, 17.18], [3.26, 7.9, 17.35], [2.24, 9.33, 17.42], [1.4, 14.41, 17.82], [1.41, 11.66, 18.21], [0.39, 13.09, 18.28], [0.42, 9.68, 18.45], [4.57, 7.93, 18.51], [-1.13, 11.1, 19.01], [-0.11, 13.52, 19.91], [0.54, 8.89, 20.47], [3.89, 14.92, 20.42], [3.94, 11.59, 20.63], [2.9, 12.99, 20.67], [2.85, 10.37, 21.26], [2.03, 15.35, 21.35], [1.92, 8.96, 21.53], [1.11, 13.36, 21.73], [-0.24, 11.62, 21.79], [-0.6, 14.58, 22.33], [1.37, 9.14, 23.26], [1.65, 12.3, 23.6], [0.03, 10.88, 23.72], [-1.11, 15.57, 23.67], [4.36, 9.14, 23.66], [2.88, 14.64, 24.08], [-1.23, 12.03, 25.01], [2.62, 13.07, 24.91], [2.64, 8.68, 24.87], [-0.23, 15.27, 25.19], [0.39, 10.03, 26.02], [2.15, 7.84, 36.31], [4.03, 7.86, 35.51], [0.44, 7.91, 34.85], [4.28, 7.95, 33.5], [0.67, 7.99, 32.77], [2.6, 8.03, 32.12], [0.89, 8.06, 30.74], [2.83, 8.11, 30.05], [-0.79, 8.18, 29.26], [3.03, 8.28, 28.03], [2.05, 10.0, 27.44], [1.24, 8.23, 27.44], [4.8, 6.1, 36.31], [1.15, 6.12, 35.51], [3.08, 6.17, 34.85], [1.39, 6.21, 33.5], [3.32, 6.25, 32.77], [-0.28, 6.29, 32.12], [3.55, 6.34, 30.73], [-0.08, 6.4, 30.01], [1.84, 6.45, 29.28], [-0.0, 6.45, 27.94], [-0.64, 8.36, 27.1], [3.84, 6.61, 26.76], [1.91, 4.36, 36.31], [3.79, 4.38, 35.51], [0.2, 4.43, 34.85], [4.04, 4.47, 33.5], [0.44, 4.51, 32.77], [2.36, 4.55, 32.12], [0.63, 4.62, 30.75], [2.55, 4.66, 30.06], [4.46, 4.7, 29.36], [2.65, 4.69, 28.02], [1.91, 6.41, 27.19], [0.93, 4.79, 26.73], [4.56, 2.62, 36.31], [0.91, 2.64, 35.51], [2.84, 2.69, 34.85], [1.15, 2.72, 33.5], [3.08, 2.77, 32.77], [5.01, 2.81, 32.12], [3.25, 2.87, 30.77], [5.18, 2.94, 30.12], [1.55, 2.95, 29.48], [-0.25, 2.97, 28.08], [4.55, 4.68, 27.23], [3.62, 2.92, 26.88], [1.67, 0.88, 36.31], [3.56, 0.9, 35.51], [-0.04, 0.95, 34.85], [3.8, 0.98, 33.5], [0.2, 1.03, 32.77], [2.12, 1.07, 32.12], [0.35, 1.13, 30.78], [2.25, 1.14, 30.14], [4.17, 1.2, 29.6], [2.31, 1.15, 28.11], [1.64, 2.91, 27.32], [0.48, 1.26, 26.82], [2.63, 14.8, 36.31], [-1.02, 14.82, 35.51], [0.92, 14.88, 34.85], [-0.78, 14.91, 33.5], [1.15, 14.95, 32.77], [3.08, 14.99, 32.12], [1.32, 15.01, 30.77], [3.26, 15.07, 30.16], [-0.39, 15.11, 29.42], [3.37, 15.11, 28.14], [4.27, 1.23, 27.63], [1.66, 15.18, 26.91], [-0.25, 13.06, 36.31], [1.63, 13.08, 35.51], [3.56, 13.14, 34.85], [1.87, 13.17, 33.5], [3.8, 13.21, 32.77], [0.19, 13.25, 32.12], [3.98, 13.28, 30.77], [0.33, 13.31, 30.1], [2.25, 13.38, 29.55], [0.32, 13.38, 28.04], [-0.34, 15.15, 27.21], [-1.45, 13.54, 26.86], [2.39, 11.32, 36.31], [4.27, 11.34, 35.51], [0.68, 11.4, 34.85], [-1.02, 11.43, 33.5], [0.91, 11.47, 32.77], [2.84, 11.51, 32.12], [1.1, 11.54, 30.76], [3.04, 11.59, 30.11], [-0.62, 11.64, 29.36], [3.14, 11.67, 28.06], [2.26, 13.42, 27.57], [1.4, 11.85, 26.9], [-0.49, 9.58, 36.31], [1.39, 9.6, 35.51], [3.32, 9.65, 34.85], [1.63, 9.69, 33.5], [3.56, 9.73, 32.77], [-0.04, 9.77, 32.12], [3.76, 9.8, 30.75], [0.13, 9.86, 30.1], [2.05, 9.89, 29.43], [0.12, 10.0, 28.19], [-0.61, 11.69, 27.0], [3.82, 10.05, 26.79]], "relaxed_positions_A": [[1.36, 6.52, 6.89], [2.35, 2.32, 7.28], [1.24, 0.61, 7.57], [0.29, 5.27, 7.69], [4.8, 6.56, 8.29], [4.73, 3.97, 7.3], [4.82, 1.12, 7.8], [3.87, 2.56, 8.1], [2.84, 6.53, 8.61], [1.56, 4.8, 8.79], [2.49, 0.27, 9.25], [3.68, 2.89, 9.85], [3.18, 5.8, 10.64], [1.96, 3.97, 10.66], [1.94, 0.56, 10.87], [0.98, 2.02, 10.89], [0.1, 7.08, 11.31], [0.1, 4.36, 11.66], [4.57, 5.77, 11.71], [4.67, 2.41, 11.88], [3.3, 0.67, 11.95], [3.12, 3.84, 12.44], [4.15, 6.25, 13.34], [4.82, 1.59, 13.83], [2.6, 7.67, 13.9], [2.62, 4.27, 14.06], [1.6, 5.7, 14.14], [1.61, 2.94, 14.53], [1.62, 0.19, 14.92], [0.6, 1.62, 15.0], [-0.22, 6.05, 15.17], [3.93, 4.3, 15.23], [3.76, 7.47, 15.72], [0.1, 2.05, 16.62], [-0.07, 5.22, 17.12], [4.08, 3.47, 17.18], [4.1, 0.07, 17.35], [3.08, 1.5, 17.42], [2.25, 6.58, 17.82], [2.26, 3.83, 18.21], [1.24, 5.26, 18.28], [1.26, 1.85, 18.45], [5.42, 0.1, 18.51], [-0.29, 3.27, 19.01], [0.73, 5.69, 19.91], [1.35, 1.06, 20.42], [4.73, 7.11, 20.43], [4.68, 3.73, 20.6], [3.7, 5.2, 20.56], [3.46, 2.63, 21.18], [2.86, 7.53, 21.33], [2.71, 1.11, 21.54], [1.93, 5.52, 21.66], [0.43, 3.82, 21.78], [0.24, 6.77, 22.34], [2.11, 1.22, 23.2], [2.21, 4.56, 23.49], [0.49, 3.26, 23.79], [-0.42, 7.58, 23.73], [5.08, 1.4, 23.54], [3.5, 6.79, 23.98], [4.64, 4.43, 25.12], [3.01, 5.27, 24.9], [3.4, 1.03, 24.92], [0.36, 7.41, 25.32], [1.66, 2.8, 25.41], [0.51, 14.36, 6.89], [1.5, 10.15, 7.28], [0.39, 8.44, 7.57], [-0.56, 13.1, 7.69], [3.96, 14.4, 8.29], [3.88, 11.8, 7.3], [3.97, 8.95, 7.8], [3.03, 10.39, 8.1], [1.99, 14.36, 8.61], [0.71, 12.63, 8.79], [1.65, 8.1, 9.25], [2.83, 10.72, 9.85], [2.34, 13.64, 10.64], [1.11, 11.8, 10.66], [1.09, 8.39, 10.87], [0.14, 9.85, 10.89], [-0.75, 14.91, 11.31], [-0.74, 12.2, 11.66], [3.73, 13.6, 11.71], [3.83, 10.24, 11.88], [2.45, 8.5, 11.95], [2.28, 11.67, 12.44], [3.3, 14.08, 13.34], [3.97, 9.42, 13.83], [1.75, 15.5, 13.9], [1.78, 12.1, 14.06], [0.76, 13.53, 14.14], [0.77, 10.78, 14.53], [0.77, 8.02, 14.92], [-0.24, 9.45, 15.0], [-1.07, 13.88, 15.17], [3.09, 12.13, 15.23], [2.92, 15.3, 15.72], [-0.75, 9.88, 16.62], [-0.92, 13.05, 17.12], [3.23, 11.31, 17.18], [3.26, 7.9, 17.35], [2.24, 9.33, 17.42], [1.4, 14.41, 17.82], [1.41, 11.66, 18.21], [0.39, 13.09, 18.28], [0.42, 9.68, 18.45], [4.57, 7.93, 18.51], [-1.13, 11.1, 19.01], [-0.11, 13.52, 19.91], [0.54, 8.89, 20.44], [3.89, 14.93, 20.43], [3.93, 11.6, 20.63], [2.89, 13.01, 20.65], [2.78, 10.4, 21.18], [2.02, 15.37, 21.3], [1.91, 8.97, 21.53], [1.12, 13.37, 21.76], [-0.27, 11.63, 21.78], [-0.59, 14.6, 22.31], [1.35, 9.15, 23.22], [1.63, 12.28, 23.59], [0.01, 10.87, 23.73], [-1.14, 15.57, 23.67], [4.31, 9.16, 23.61], [2.85, 14.62, 24.01], [-1.23, 12.02, 25.03], [2.6, 13.08, 24.91], [2.58, 8.62, 24.87], [-0.26, 15.24, 25.18], [0.38, 10.04, 26.01], [2.11, 7.84, 36.35], [3.99, 7.86, 35.54], [0.4, 7.91, 34.89], [4.23, 7.94, 33.54], [0.63, 7.99, 32.81], [2.56, 8.03, 32.16], [0.9, 8.06, 30.77], [2.86, 8.11, 30.09], [-0.77, 8.17, 29.3], [3.04, 8.24, 28.06], [2.06, 9.99, 27.47], [1.27, 8.23, 27.28], [4.76, 6.1, 36.35], [1.11, 6.12, 35.54], [3.04, 6.17, 34.89], [1.35, 6.2, 33.54], [3.28, 6.25, 32.81], [-0.32, 6.29, 32.16], [3.53, 6.33, 30.79], [-0.05, 6.39, 30.05], [1.85, 6.47, 29.37], [0.06, 6.49, 27.96], [-0.59, 8.34, 27.03], [3.91, 6.61, 26.76], [1.87, 4.36, 36.35], [3.75, 4.38, 35.54], [0.16, 4.43, 34.89], [4.0, 4.46, 33.54], [0.39, 4.51, 32.81], [2.32, 4.55, 32.16], [0.62, 4.62, 30.79], [2.56, 4.66, 30.1], [4.47, 4.69, 29.4], [2.67, 4.65, 28.06], [2.01, 6.41, 27.28], [0.96, 4.84, 26.75], [4.52, 2.62, 36.35], [0.87, 2.64, 35.54], [2.8, 2.69, 34.89], [1.11, 2.72, 33.54], [3.04, 2.77, 32.81], [4.97, 2.81, 32.16], [3.23, 2.85, 30.81], [5.18, 2.93, 30.17], [1.55, 2.96, 29.49], [-0.24, 2.94, 28.13], [4.59, 4.68, 27.28], [3.63, 2.95, 26.92], [1.63, 0.88, 36.35], [3.51, 0.9, 35.54], [-0.08, 0.95, 34.89], [3.76, 0.98, 33.54], [0.16, 1.03, 32.81], [2.08, 1.07, 32.16], [0.34, 1.13, 30.82], [2.24, 1.15, 30.15], [4.16, 1.19, 29.61], [2.33, 1.16, 28.08], [1.64, 2.93, 27.29], [0.46, 1.25, 26.77], [2.59, 14.8, 36.35], [-1.06, 14.82, 35.54], [0.87, 14.87, 34.89], [-0.82, 14.9, 33.54], [1.11, 14.95, 32.81], [3.04, 14.99, 32.16], [1.3, 15.02, 30.81], [3.27, 15.06, 30.19], [-0.39, 15.09, 29.44], [3.37, 15.08, 28.15], [4.29, 1.21, 27.67], [1.66, 15.13, 26.91], [-0.3, 13.06, 36.35], [1.59, 13.08, 35.54], [3.52, 13.13, 34.89], [1.83, 13.16, 33.54], [3.76, 13.21, 32.81], [0.15, 13.25, 32.16], [3.98, 13.28, 30.81], [0.35, 13.31, 30.13], [2.27, 13.38, 29.59], [0.34, 13.35, 28.07], [-0.33, 15.1, 27.18], [-1.43, 13.5, 26.89], [2.35, 11.32, 36.35], [4.23, 11.34, 35.54], [0.64, 11.39, 34.89], [-1.06, 11.42, 33.54], [0.87, 11.47, 32.81], [2.8, 11.51, 32.16], [1.1, 11.53, 30.8], [3.06, 11.59, 30.15], [-0.61, 11.64, 29.41], [3.17, 11.65, 28.09], [2.26, 13.39, 27.58], [1.43, 11.8, 26.92], [-0.53, 9.58, 36.35], [1.35, 9.6, 35.54], [3.28, 9.65, 34.89], [1.59, 9.68, 33.54], [3.52, 9.73, 32.81], [-0.09, 9.77, 32.16], [3.75, 9.8, 30.8], [0.14, 9.84, 30.1], [2.06, 9.9, 29.47], [0.15, 10.0, 28.19], [-0.59, 11.68, 26.97], [3.85, 10.03, 26.86]], "largest_force_eV_per_A": 0.057}, "notes_on_the_results": {"warnings": ["The Fermi level has reached r²SCAN's own conduction band, whose carriers hold it back, so the barriers are less sure. The edges are read just behind the relaxed atoms.", "The joined cell has rearranged, moving an atom of O in In₂Ge₂O₇ by 1.2 Å, and another search could end elsewhere.", "The crystals have begun to react or mix, and the values include that. These atoms have lost at least half of their shortest bonds to their own crystal, and are bonded to the other: 1 O of In₂Ge₂O₇ (from In to Hf)."]}, "run_times": ["structure search with the learned potential PET-MAD and D3 (240 atoms): 1,221 s on 16 vCPUs (AMD EPYC).", "r²SCAN+rVV10 potentials and edges of a bulk crystal in our DFT code (11 atoms): 6 s on 16 vCPUs (AMD EPYC).", "HSE06 band edges of a bulk crystal in our DFT code (11 atoms): 14 s on 16 vCPUs (Intel Xeon).", "r²SCAN+rVV10 relaxation of a slab in our DFT code, 3 runs (108 to 240 atoms): 185 to 1,219 s each on 16 vCPUs (Intel Xeon).", "r²SCAN+rVV10 single point of a slab in our DFT code, 3 runs (108 to 240 atoms): 97 to 478 s each on 16 vCPUs (AMD EPYC, Intel Xeon)."]}